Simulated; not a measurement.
{"property": "local vibrational modes of a defect", "host": "α-Al₂O₃", "formula": "Al2O3", "defect": "N on a site of O paired with an interstitial H", "symbol": "N_O–H_i", "charge": "+1", "space_group_of_the_host": "R-3c", "series": ["Local modes of an interstitial H paired with another defect, in α-Al₂O₃", "Local modes of N_O–H_i in α-Al₂O₃, by charge", "Local modes of N_O–H_i(+1) across hosts"], "method": "Every value is calculated by DFT, and not measured, in the plane-wave PAW program VASP 6.6.1, and is in the meta-GGA r²SCAN unless it's under another method's name. The cell has 80 sites, on the lattice of r²SCAN in our DFT code, with one mean-value k-point, a cutoff of 500 eV and the PAW files Al, H_GW, N_GW_new and O_GW_new. Its charge has a uniform background, and its forces no correction for that. Each run began with a rough one in PBEsol, from neutral atoms, whose mismatch in charge can set off a BRMIX warning there. The form and spin that it starts from were the lowest at this charge in HSE06, in a search of many sites, shapes and spins in our DFT code, on an earlier build, in which this charge is stable for some Fermi levels. That leaves out states whose carrier spreads into the host's bands. Such a search misses a lower form in about 4% of cases. r²SCAN relaxed that start, and moved each light atom (H#2 and N#1) by ±0.02 Å along three axes. The other force constants began as the perfect supercell's in r²SCAN, with guessed springs for new bonds. Those that a local mode needs were then calculated, by further moves along it, until at least 95% of it lay along calculated moves. That analysis is by our own code. To compare methods, the screened hybrid HSE06 and the GGAs PBEsol and RPBE were each set to relax the defect in that cell, and to move it there along the highest of those modes, up to three (only the highest of a degenerate set), allowing for a small change in their shape. All keep that one lattice. Each method's own would change its values. A stretch's anharmonic levels solve Schrödinger's equation on r²SCAN's curve along that mode alone. That leaves out its coupling to bends, rotation and the neighbours' own motion, which matters most for H between two atoms or in a strong hydrogen bond. There is no dispersion term, spin–orbit coupling, temperature or zero-point expansion of the lattice.", "lab_check": "For modes of H, r²SCAN passed a check against 43 measured lines, mostly stretches, in Si, Ge, III–V and II–VI compounds and oxides. Taking the anharmonic fundamental where one is given, it was 3.3% off on average and 12% at worst, and its changes between defects in one host were 15% off, with the right sign in all 61 that were over 3%. Ten of those stretches have only a harmonic value, which was 5% too high on average. With the same anharmonic shifts, HSE06 was about 4% off (mostly too high), PBEsol 6% (mostly too low) and RPBE 3%. For modes of heavier atoms, r²SCAN passed a check against 45 measured lines in semiconductors, with none in an oxide. It found no mode for one. Its harmonic values of the rest were 2.0% off on average and 9% at worst, and its changes between defects in one host were 8% off, with the right sign in 269 of the 270 that were over 3%. HSE06 was about 2% off, and PBEsol and RPBE 3 to 4% too low. Over both H and heavier atoms, 45 isotope shifts were 4.6% off. Most of the measured lines were read in abstracts, reviews and tables, and no mode in a gap of the host's bands was among them.", "known_error": "In 95 defects in oxides, nitrides and other crystals with wide gaps, a cell of about twice this size changed local modes by 0.5% on average and 2.6% at most, but for one that relaxed otherwise. A 2×2×2 k-mesh changed those of about 120 defects by 0.2% on average and 3% at most. Harder PAW files at 950 eV changed 115 defects' modes by 0.5% on average and 7% at most. Moving every atom changed three defects' by at most 0.2%. A mode near a band's edge can count as local in one cell and not in another, and one can be missed if it's weakly localised, above all in a gap, or if it lies mostly on a displaced neighbour. Under 1,000 cm⁻¹ HSE06's values, which come from its forces, are now and then rough. ", "definitions": "A local mode here lies outside the perfect crystal's phonon bands (over 1% above their top, or in a gap and 2.5% clear of them), and has at least 30% of its kinetic energy on the light atoms and their neighbours. The defect's other atoms may have modes of their own, which are given apart, and only where they were calculated and lie over 2% above the bands. The point group is that of the atoms within about 3 Å of the defect, to 0.05 Å. Modes that it makes degenerate are given as one, at their mean, since the cell's shape and its k-points can split them, and can lower the point group too. Wavenumbers are harmonic unless they're called anharmonic, and are for each element's commonest isotope. Whether a mode shows in infrared absorption or Raman scattering isn't calculated. A light atom's force constants and own wavenumbers are with every other atom held, along its three principal axes, and aren't lines of a spectrum. Its quartiles are those of the wavenumbers among which its kinetic energy along that axis is shared once all atoms move. Inside the host's bands these are rough, since they rest mostly on the perfect crystal's force constants, and are no sharp lines. A small v is a vacancy.", "structure_in_r²SCAN": {"shape": "One N lies on a 4-fold site of O, with 1 H at 1.03 Å and 4 Al at 1.93 to 2.19 Å. One H lies between the sites, with 1 N at 1.03 Å, 2 O at 1.86 to 2.10 Å and 2 Al at 2.04 to 2.13 Å. Those two atoms are 1.03 Å apart.", "point_group": "C1", "atoms_Å": {"N#1": "0.000 0.000 0.000", "H#2": "0.483 0.490 -0.763", "Al#3": "0.802 1.420 1.025", "Al#4": "-1.745 -0.084 -0.872", "Al#5": "0.739 -1.533 -1.378", "Al#6": "0.765 -1.425 1.409", "O#7": "1.619 -0.059 -2.125"}, "largest_force_left_eV/Å": 0.008}, "electrons_in_r²SCAN": {"net_spin_μB": 1, "moments_in_the_atoms'_spheres_μB": {"N#1": 0.48}, "least_gap_within_one_spin_at_the_k_point_eV": 1.12, "energies_of_other_net_spins_above_it_unrelaxed_eV": {"3 μB": 8.11}}, "top_of_the_host's_phonon_bands_in_r²SCAN": "877 cm⁻¹, from the force constants of a perfect cell of 190 sites. Those lack the long-range field of the longest longitudinal optical waves, which may lie higher, or in a gap. Without that field a gap among the optical bands can also close, and a mode in it then isn't listed.", "local_modes": [{"r²SCAN_wavenumber_cm⁻¹": 3301, "degeneracy": 1, "lies": "276% above the host's phonon bands", "motion": "It mainly stretches N#1–H#2.", "shares_of_its_kinetic_energy": {"H#2": 0.94, "N#1": 0.06}, "moves_for_a_longest_of_1": {"N#1": "-0.03 -0.03 0.05", "H#2": "0.46 0.48 -0.75"}, "changes_of_bonds_with_those_moves": {"N#1–H#2": 1.07}, "direction_of_H#2's_move": "42° from the c axis", "isotopes_in_r²SCAN": [{"change": "D in place of H at H#2", "wavenumber_cm⁻¹": 2404, "shift_cm⁻¹": -896.3, "ratio_of_H's_to_D's": 1.373}, {"change": "¹⁵N in place of ¹⁴N at N#1", "wavenumber_cm⁻¹": 3294, "shift_cm⁻¹": -6.5}], "anharmonic_in_r²SCAN": {"fundamental_cm⁻¹": 3139, "change_from_the_harmonic_%": -4.9, "first_overtone_cm⁻¹": 6112, "fundamental_with_D_cm⁻¹": 2319, "ratio_of_H's_to_D's": 1.354, "change_in_N#1–H#2_in_Å_and_energy_in_eV": ["-0.265 2.568", "-0.133 0.451", "0.000 0.000", "0.133 0.250", "0.265 0.765", "0.398 1.337", "0.531 1.876"]}, "by_method_cm⁻¹": {"r²SCAN": 3301, "HSE06": 3330, "PBEsol": 3127, "RPBE": 3220}, "methods'_range_as_%_of_their_mean": 6.3}, {"r²SCAN_wavenumber_cm⁻¹": 1147, "degeneracy": 1, "lies": "31% above the host's phonon bands", "motion": "H#2 moves across its bond to N#1: a bend, or wag.", "shares_of_its_kinetic_energy": {"H#2": 0.94}, "moves_for_a_longest_of_1": {"H#2": "-0.45 -0.60 -0.66"}, "direction_of_H#2's_move": "48° from the c axis", "isotopes_in_r²SCAN": [{"change": "D in place of H at H#2", "no_value": "It then mixes with other modes, or no longer counts as local."}], "by_method_cm⁻¹": {"r²SCAN": 1147, "HSE06": 1141, "PBEsol": 1145, "RPBE": 1151}, "methods'_range_as_%_of_their_mean": 0.9}], "light_atoms_in_r²SCAN": [{"atom": "H#2", "neighbours_Å": {"N#1": 1.028}, "nearest_N_O_or_F_that_it_faces": "O#7, at 1.86 Å from it and 2.67 Å from N#1, with an angle of 134° at the H", "principal_axes": [{"axis": "-0.46 -0.48 0.75", "force_constant_eV/Å²": 38.0, "own_wavenumber_cm⁻¹": 3202, "quartiles_cm⁻¹": [3300, 3300, 3300]}, {"axis": "0.45 0.60 0.66", "force_constant_eV/Å²": 4.64, "own_wavenumber_cm⁻¹": 1119, "quartiles_cm⁻¹": [1150, 1150, 1150]}, {"axis": "-0.77 0.64 -0.06", "force_constant_eV/Å²": 1.32, "own_wavenumber_cm⁻¹": 598, "quartiles_cm⁻¹": [510, 630, 670]}], "harmonic_zero_point_energy_saved_by_D_meV": 87}, {"atom": "N#1", "neighbours_Å": {"H#2": 1.028, "Al#3": 1.926, "Al#4": 1.953, "Al#6": 2.145, "Al#5": 2.19}, "principal_axes": [{"axis": "-0.44 -0.46 0.77", "force_constant_eV/Å²": 41.1, "own_wavenumber_cm⁻¹": 893, "quartiles_cm⁻¹": [290, 370, 490]}, {"axis": "0.61 0.48 0.64", "force_constant_eV/Å²": 21.1, "own_wavenumber_cm⁻¹": 639, "quartiles_cm⁻¹": [550, 660, 740]}, {"axis": "0.66 -0.75 -0.07", "force_constant_eV/Å²": 11.1, "own_wavenumber_cm⁻¹": 464, "quartiles_cm⁻¹": [340, 420, 540]}]}], "bonds_by_method_Å": {"H#2···O#7": {"r²SCAN": 1.857, "HSE06": 1.841, "PBEsol": 1.811, "RPBE": 1.831}, "N#1–H#2": {"r²SCAN": 1.028, "HSE06": 1.028, "PBEsol": 1.045, "RPBE": 1.034}}, "host_crystal": {"primitive_cell_Å": ["-4.7596 0.0000 0.0000", "2.3798 -4.1219 0.0000", "-2.3798 1.3740 4.3321"], "supercell_matrices": {"80 sites": [[-2, -2, 0], [-2, 0, 0], [0, 0, -2]]}}, "run_times": ["r²SCAN relaxation, force constants and local modes, in VASP, in the small cell (81 atoms): 2,329 s on 16 vCPUs (Intel Xeon).", "HSE06 relaxation and displacements, in VASP, in the small cell (81 atoms): 1,393 s on 32 vCPUs (AMD EPYC).", "PBEsol relaxation and displacements, in VASP, in the small cell (81 atoms): 419 s on 16 vCPUs (Intel Xeon).", "RPBE relaxation and displacements, in VASP, in the small cell (81 atoms): 557 s on 16 vCPUs (AMD EPYC).", "r²SCAN single point at another spin, in VASP, in the small cell (81 atoms): 180 s on 16 vCPUs (AMD EPYC)."]}